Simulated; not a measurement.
{"series": "The 180° wall on (010), with the tetragonal pattern reversed and the polar layers in register, which is locally Pbca, moving so that the threefold oxygens pass through the cations' plane, into the next tetrahedron along c, in HfO₂, with Sr in place of Hf, with a charge of −2, at (0, 0, 0) of the non-polar parent's cell", "what_changes": "the cell's width", "about": "These values are gathered from the members' own records, and the series may have further members that aren't given here. A pair of members is compared in the methods that have both. The methods disagree on it if two put it in opposite orders, each by more than any stated margin, and it's otherwise too close to tell if one is within that margin. Signs are counted likewise. A percentage is null where the mean size is within the margin. Agreement between methods doesn't show that they're right.", "quantities": [{"quantity": "the defect's binding energy to the wall, in eV", "methods_and_checks": ["Plane-wave PAW DFT at 0 K in the DFT code. The structures are r²SCAN+rVV10's, and the other methods are single points on those, scaled to their own lattices. No measured binding energy was found. In cells of 1.5 to 2.25 times the area, those of 54 cases in wurtzites changed on average by 7% of their mean size (one more took another form), three in PbTiO₃ by 27% and nine in HfO₂ by 23%."], "members": [{"member": "one defect to 53 Å²", "r²SCAN+rVV10": 0.105, "r²SCAN": 0.108, "PBEsol": 0.098, "LDA": 0.094, "HSE06": 0.109}, {"member": "one defect to 106 Å²", "note": "HSE06 gives no values. It crashed, or ran out of time or memory.", "r²SCAN+rVV10": 0.109, "r²SCAN": 0.11, "PBEsol": 0.1, "LDA": 0.096}], "agreement": {"margin": 0.02, "all methods": {"on_each_member's_sign": {"agree": 2, "disagree": 0}, "on_each_pair's_order": {"agree": 0, "disagree": 0, "too_close_to_tell": 1}}, "r²SCAN against r²SCAN+rVV10": {"on_each_member's_sign": {"agree": 2, "disagree": 0}, "on_each_pair's_order": {"agree": 0, "disagree": 0, "too_close_to_tell": 1}, "mean_difference": 0.002, "mean_absolute_difference_as_percent_of_the_mean_size": 1.9, "mean_absolute_difference_in_changes_between_members_as_percent_of_their_mean_size": null}, "PBEsol against r²SCAN+rVV10": {"on_each_member's_sign": {"agree": 2, "disagree": 0}, "on_each_pair's_order": {"agree": 0, "disagree": 0, "too_close_to_tell": 1}, "mean_difference": -0.008, "mean_absolute_difference_as_percent_of_the_mean_size": 7.5, "mean_absolute_difference_in_changes_between_members_as_percent_of_their_mean_size": null}, "LDA against r²SCAN+rVV10": {"on_each_member's_sign": {"agree": 2, "disagree": 0}, "on_each_pair's_order": {"agree": 0, "disagree": 0, "too_close_to_tell": 1}, "mean_difference": -0.012, "mean_absolute_difference_as_percent_of_the_mean_size": 11.2, "mean_absolute_difference_in_changes_between_members_as_percent_of_their_mean_size": null}}}, {"quantity": "the barrier of the step through the defect, as the mean of its two directions, less the clean wall's, in eV", "methods_and_checks": ["Plane-wave PAW DFT at 0 K in the DFT code. The structures are r²SCAN+rVV10's, and the other methods are single points on those, scaled to their own lattices. These barriers are for a periodic cell, and none has been checked against a measurement. In AlN eight defects' effects on one changed by 100% of their mean size, on average, in a cell of twice the area."], "members": [{"member": "one defect to 53 Å²", "r²SCAN+rVV10": 0.043, "r²SCAN": 0.075, "PBEsol": 0.045, "LDA": -0.002, "HSE06": 0.072}, {"member": "one defect to 106 Å²", "note": "HSE06 gives no values. It crashed, or ran out of time or memory.", "r²SCAN+rVV10": 0.047, "r²SCAN": 0.074, "PBEsol": 0.06, "LDA": 0.032}], "agreement": {"margin": 0.02, "all methods": {"on_each_member's_sign": {"agree": 1, "disagree": 0, "too_close_to_tell": 1}, "on_each_pair's_order": {"agree": 0, "disagree": 0, "too_close_to_tell": 1}}, "r²SCAN against r²SCAN+rVV10": {"on_each_member's_sign": {"agree": 2, "disagree": 0}, "on_each_pair's_order": {"agree": 0, "disagree": 0, "too_close_to_tell": 1}, "mean_difference": 0.0295, "mean_absolute_difference_as_percent_of_the_mean_size": 65.6, "mean_absolute_difference_in_changes_between_members_as_percent_of_their_mean_size": null}, "PBEsol against r²SCAN+rVV10": {"on_each_member's_sign": {"agree": 2, "disagree": 0}, "on_each_pair's_order": {"agree": 0, "disagree": 0, "too_close_to_tell": 1}, "mean_difference": 0.0075, "mean_absolute_difference_as_percent_of_the_mean_size": 16.7, "mean_absolute_difference_in_changes_between_members_as_percent_of_their_mean_size": null}, "LDA against r²SCAN+rVV10": {"on_each_member's_sign": {"agree": 1, "disagree": 0, "too_close_to_tell": 1}, "on_each_pair's_order": {"agree": 0, "disagree": 0, "too_close_to_tell": 1}, "mean_difference": -0.03, "mean_absolute_difference_as_percent_of_the_mean_size": 66.7, "mean_absolute_difference_in_changes_between_members_as_percent_of_their_mean_size": null}}}, {"quantity": "the highest climb to pass the defect, in the harder direction, less the clean wall's barrier, in eV", "methods_and_checks": ["Plane-wave PAW DFT at 0 K in the DFT code. The structures are r²SCAN+rVV10's, and the other methods are single points on those, scaled to their own lattices. These barriers are for a periodic cell, and none has been checked against a measurement. In AlN eight defects' effects on one changed by 100% of their mean size, on average, in a cell of twice the area."], "members": [{"member": "one defect to 53 Å²", "r²SCAN+rVV10": 0.264, "r²SCAN": 0.258, "PBEsol": 0.253, "LDA": 0.259, "HSE06": 0.254}, {"member": "one defect to 106 Å²", "note": "HSE06 gives no values. It crashed, or ran out of time or memory.", "r²SCAN+rVV10": 0.244, "r²SCAN": 0.231, "PBEsol": 0.224, "LDA": 0.232}], "agreement": {"margin": 0.02, "all methods": {"on_each_member's_sign": {"agree": 2, "disagree": 0}, "on_each_pair's_order": {"agree": 0, "disagree": 0, "too_close_to_tell": 1}}, "r²SCAN against r²SCAN+rVV10": {"on_each_member's_sign": {"agree": 2, "disagree": 0}, "on_each_pair's_order": {"agree": 0, "disagree": 0, "too_close_to_tell": 1}, "mean_difference": -0.0095, "mean_absolute_difference_as_percent_of_the_mean_size": 3.7, "mean_absolute_difference_in_changes_between_members_as_percent_of_their_mean_size": 35.0}, "PBEsol against r²SCAN+rVV10": {"on_each_member's_sign": {"agree": 2, "disagree": 0}, "on_each_pair's_order": {"agree": 0, "disagree": 0, "too_close_to_tell": 1}, "mean_difference": -0.0155, "mean_absolute_difference_as_percent_of_the_mean_size": 6.1, "mean_absolute_difference_in_changes_between_members_as_percent_of_their_mean_size": 45.0}, "LDA against r²SCAN+rVV10": {"on_each_member's_sign": {"agree": 2, "disagree": 0}, "on_each_pair's_order": {"agree": 0, "disagree": 0, "too_close_to_tell": 1}, "mean_difference": -0.0085, "mean_absolute_difference_as_percent_of_the_mean_size": 3.3, "mean_absolute_difference_in_changes_between_members_as_percent_of_their_mean_size": 35.0}}}]}